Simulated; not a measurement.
{"formula": "V2Al5", "space_group": "P4/mbm", "property": "magnetic ground state among collinear orders", "method": {"name": "r²SCAN", "program": "dft", "known_error": "On metals of V to Ni other than oxides and halides in our tests, it told rightly whether a magnet has a net moment or is an antiferromagnet in 82 of 96, made strong magnets' net moments 14% too large on average, and gave moments to 13 of 22 that have no magnetic order. Its competing phases and elements may have used any of our builds. Put on one zero, their energies agreed within 0.13 meV per atom in nine of ten, but about one magnetic run in fifty ended in another state."}, "notes": ["The moments are spins alone, and a site's is that within a sphere whose radius is about 0.4 of its atom's shortest bond.", "Plain r²SCAN's moments in the antiferromagnetic metals that we tested were about right where the measured ones are large, but 1 to 2 μB too high where those are about 2 μB or less. Plain r²SCAN also gives moments, small or large, to many metals that have no magnetic order."], "caution": "Some of these results are doubtful; see the notes after them.", "structure": {"cell": {"a": 9.059, "c": 2.735}, "sites": [["V", "4g", 0.1792, 0.6792, 0], ["Al", "2c", 0, 0.5, 0.5], ["Al", "8j", 0.0603, 0.2041, 0.5]], "relaxed_in": "r²SCAN", "starting_structure": "a guess, made by putting other elements into another crystal's structure, and relaxing or resizing it with learned potentials"}, "values": {"magnetic_order": "antiferromagnetic", "kind_of_order_is_decided_in_this_method": true, "net_moment_μB_per_formula_unit": 0.0, "site_moments_μB": {"V": [1.79, -1.79]}, "list_of_orders": [{"order": "the ground state's order (spins opposed in all of the V–V pairs at 2.70 Å, none at 4.57 Å, none at 4.68 Å and none at 6.62 Å)", "energy_meV_per_magnetic_atom": -93}, {"order": "spins opposed in all of the V–V pairs at 2.70 Å, none at 4.57 Å, half at 4.68 Å and all at 6.62 Å (0.9 μB on V)", "energy_meV_per_magnetic_atom": -14.4}, {"order": "spins opposed in all of the V–V pairs at 2.70 Å, none at 4.57 Å, all at 4.68 Å and none at 6.62 Å (0.7 μB on V)", "energy_meV_per_magnetic_atom": -11.2}, {"order": "spins opposed in all of the V–V pairs at 2.70 Å, all at 4.57 Å, half at 4.68 Å and none at 6.62 Å (0.8 μB on V)", "energy_meV_per_magnetic_atom": -10.5}, {"order": "parallel spins (0.3 μB on V)", "energy_meV_per_magnetic_atom": 0}]}, "ground_state": {"method": "r²SCAN", "program": "dft", "energy_above_hull_meV_per_atom": 78}, "notes_on_the_results": {"notes": ["By their coarse meshes of k-points, the list's energies can be several meV off.", "Spins are opposed in all of the V–V pairs at 2.73 Å. The spins form alternating (001) layers, 2.7 Å apart.", "This is the lowest state found from 13 collinear starts. The list's distances and energies, per V, are from rougher runs with fewer k-points, on the structure relaxed from parallel spins. With the two compared states relaxed and with the full k-points, this state lies 116 meV per V below parallel spins. The list leaves out further states, from −3.3 up."]}}